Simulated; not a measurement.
{"formula": "IrSiS", "space_group": "P2_1/c", "property": "lattice thermal conductivity", "of": {"temperature_K": 300}, "method": {"name": "the phonons' Boltzmann equation with three-phonon, four-phonon and isotope scattering, and wave-like tunnelling between branches, on forces from r²SCAN", "program": "The DFT code, phono3py 4.13 and FourPhonon 1.3, with our own scripts for the force constants", "known_error": "In our test of r²SCAN near 300 K on 44 crystals that are bonded in three dimensions, it lay typically 13% above single crystals' measured values and 50% above polycrystals', and one in ten was off by a factor of 2."}, "notes": ["The conductivity is a mean over directions, for the perfect lattice as it is at 0 K, whether or not that survives to this temperature.", "The force constants were fitted to the forces in 118 randomly displaced supercells, with Born charges found by perturbation theory with r²SCAN.", "The strongest bonds set the cubic forces' share, which says little of a loosely held atom.", "The carriers' medians are weighted by the heat that each mode carries, and that of the free path needn't be the product of the other two. These medians follow whichever modes still carry the heat, so more scattering can raise them.", "Branches are counted from the lowest at each wavevector.", "The phonons' mesh has 729 wavevectors, and a listed mode's share of the heat is that of all its equivalent wavevectors together. The modes nearest Γ also stand for the longer waves that the mesh misses, so their shares, and those of the lowest frequencies, depend on the mesh.", "The grains' walls are taken to scatter every phonon. The values by axis within one grain include tunnelling.", "The crystal is taken as perfectly ordered, and any mixing of its elements on one kind of site, as in a solid solution, would usually lower the conductivity, and greatly if their masses differ widely.", "Wavevectors q are in the reciprocal axes of the conventional cell.", "The values leave out spin–orbit coupling.", "The remaining notes are on the crystal's structure and ground state.", "The gap in r²SCAN is typically 20 to 30% too narrow, by our tests."], "values": {"conductivity_W_per_m_K": 31, "conductivity_by_axis_W_per_m_K": {"a": 27, "b": 34, "c": 30}, "principal_conductivities_W_per_m_K": [27, 31, 34], "isotopically_pure_conductivity_W_per_m_K": 31, "conductivity_in_100_nm_grains_W_per_m_K": 11, "conductivity_by_axis_within_one_100_nm_grain_W_per_m_K": {"a": 9.1, "b": 13, "c": 11}, "frequency_below_which_heat_is_carried_in_100_nm_grains_cm-1": {"50%": 89, "90%": 143}, "percent_of_heat_by_the_lowest_three_branches_in_100_nm_grains": 75, "lattice_thermal_diffusivity_mm2_per_s": 14, "isochoric_heat_capacity_MJ_per_m3_K": 2.19, "heat_carriers": {"median_free_path_nm": 200, "median_speed_km_per_s": 3.0, "median_lifetime_ps": 63, "percent_of_heat_capacity_that_carries_half_the_heat": 1.3}, "frequency_below_which_heat_is_carried_cm-1": {"50%": 72, "90%": 112}, "percent_of_heat_by_frequency_cm-1": {"0 to 20": 1, "20 to 40": 17, "40 to 60": 20, "60 to 80": 22, "80 to 100": 23, "100 to 120": 10, "120 to 140": 3, "over 140": 4}, "percent_of_heat_by_branch": {"1": 35, "2": 28, "3": 27, "4": 3, "5": 2, "6": 1, "7 to 36": 5}, "modes_that_carry_the_most_heat": [{"branch": 1, "at": "q = (1/9, 0, 0)", "equivalent_wavevectors": 2, "frequency_cm-1": 21, "speed_km_per_s": 3.0, "lifetime_ps": 840, "percent_of_heat": 2.8}, {"branch": 1, "at": "q = (0, 0, 1/9)", "equivalent_wavevectors": 2, "frequency_cm-1": 21, "speed_km_per_s": 3.3, "lifetime_ps": 510, "percent_of_heat": 1.9}, {"branch": 3, "at": "q = (0, 1/9, 1/9)", "equivalent_wavevectors": 4, "frequency_cm-1": 53, "speed_km_per_s": 5.6, "lifetime_ps": 84, "percent_of_heat": 1.6}, {"branch": 3, "at": "q = (1/9, 0, −1/9)", "equivalent_wavevectors": 2, "frequency_cm-1": 44, "speed_km_per_s": 5.5, "lifetime_ps": 140, "percent_of_heat": 1.5}, {"branch": 3, "at": "q = (1/9, 1/9, −1/9)", "equivalent_wavevectors": 4, "frequency_cm-1": 59, "speed_km_per_s": 5.5, "lifetime_ps": 73, "percent_of_heat": 1.4}, {"branch": 3, "at": "q = (0, 1/9, 0)", "equivalent_wavevectors": 2, "frequency_cm-1": 40, "speed_km_per_s": 6.1, "lifetime_ps": 100, "percent_of_heat": 1.4}, {"branch": 3, "at": "q = (1/9, 1/9, 0)", "equivalent_wavevectors": 4, "frequency_cm-1": 52, "speed_km_per_s": 5.4, "lifetime_ps": 78, "percent_of_heat": 1.4}, {"branch": 1, "at": "q = (0, 1/9, 0)", "equivalent_wavevectors": 2, "frequency_cm-1": 18, "speed_km_per_s": 2.9, "lifetime_ps": 430, "percent_of_heat": 1.3}], "heat_capacity_weighted_anharmonic_linewidth_percent_of_frequency": 0.38, "cubic_forces_at_classical_thermal_displacements_percent_of_harmonic": 12, "four_phonon_percent_of_heat_carrying_phonons_scattering": 2, "tunnelling_percent_of_conductivity": 0}, "structure": {"cell": {"a": 5.861, "b": 5.896, "c": 5.954, "beta": 111.6}, "sites": [["Ir", "4e", 0.2283, 0.005, 0.2079], ["Si", "4e", 0.1606, 0.1304, 0.8164], ["S", "4e", 0.3392, 0.6126, 0.1355]], "relaxed_in": "r²SCAN", "starting_structure": "a guess, made by putting other elements into another crystal's structure, and relaxing or resizing it with learned potentials"}, "ground_state": {"method": "r²SCAN", "program": "dft", "energy_above_hull_meV_per_atom": 0, "magnetic_order": "none"}, "notes_on_the_results": {"notes": ["The direction of the lowest principal value lies 14° from a.", "The conductivity would be 2% higher without four-phonon scattering, and 1% lower in the relaxation-time approximation.", "Our own correction for the longest sound waves, which phono3py's mesh samples poorly, gives 11% of the conductivity.", "By the fitted force constants, the lowest optical mode at Γ is 118 cm⁻¹, with 86% of its kinetic energy on Ir; and the lowest mode of the waves that double the cell, at q = (1/2, 0, 0), is 74 cm⁻¹, moving the atoms mostly along c, with 81% of its kinetic energy on Ir and 11% on Si. A mode can be low because its atoms are heavy, so these shares needn't show which atom is held most loosely.", "A separate calculation of its harmonic spectrum, by frozen waves, found no imaginary mode at its own wavevectors."]}, "run_times": {"this_property": ["Drawing of randomly displaced supercells: 2 s on 4 vCPUs (AMD EPYC).", "r²SCAN single point, 94 runs: from 7 s (48 atoms, 2×2×2 k-mesh) to 26 s (60 atoms, 18 k-points) on 16 vCPUs, summing to 20 min.", "r²SCAN single point, 28 runs: from 17 s (36 atoms, 2×2×2 k-mesh) to 34 s (36 atoms, 12 k-points) on 4 vCPUs (AMD EPYC), summing to 12 min.", "r²SCAN DFPT permittivity and Born charges with their ground state (12 atoms, 128 k-points, further k-points of its own for the field's response): 67 s on 16 vCPUs (AMD EPYC).", "phono3py and FourPhonon, phonon Boltzmann transport with three-phonon scattering and randomly sampled four-phonon processes, after a fit of force constants to given forces (12 atoms, 729 three-phonon q-points): 7.0 min on 16 vCPUs (Intel Xeon).", "Together these used 8.2 vCPU-hours."]}}